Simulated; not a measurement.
{"title": "Electromigration barriers: the Pt interstitial in Pt2Si", "crystal": {"formula": "Pt2Si", "structure": "space group I4/mmm", "space group": "I4/mmm (139)", "r²SCAN conventional cell's edges in Å, and its angles": [3.944, 3.944, 5.959, 90.0, 90.0, 90.0]}, "method": "Plane-wave PAW DFT in our DFT code, in a periodic cell of 96 sites, at the perfect crystal's lattice at 0 K, with no spin–orbit coupling or zero-point energy. The learned potential PET-MAD proposed the starting structures, and gives none of the values. Structures and vibrations are r²SCAN's, without spin, with 0.25 eV of Gaussian smearing and k-points about 0.20 Å⁻¹ apart. Energies are single points on an interpolated mesh that is three times as fine, extrapolated from 0.15 eV of smearing to none, each with a search for lower electronic and magnetic states at 0.40 Å⁻¹. PBEsol and RPBE take those structures, scaled to their own volumes of the crystal. The smooth cutoff's middle is 570 eV in r²SCAN and 360 eV in the others. Each energy is corrected to zero pressure, by r²SCAN's stress and bulk modulus. The vibrations of the saddle of hop 1 were run separately, in 38 minutes on an H100, and aren't among its listed runs.", "lab_check": "This method missed its lab check. The main method differed from the measured values of 12 energies of vacancies' formation and migration by 12% on average; 5 elements' activation energies of self-diffusion by 3% on average; 5 elements' diffusion coefficients at high temperatures by a factor of 6.9 on average (all too low); 7 tracers' activation energies in compounds by 27% on average (5 too high); and 4 tracers' diffusion coefficients in compounds by a factor of 110 on average (all too low). Those are in Al, Co, Cu, Mo, MoSi2, Ni2Si, Ni3Al, NiAl, TiAl and W, and we found no firm value for Ru, Rh or Ir. Only the compounds' tracers were outside our limits. Compounds were taken as exactly stoichiometric, though a slight excess of one element can move their energies by more than these misses.", "our_tests": "In r²SCAN, in five or six crystals of high symmetry, cells of over twice the size moved 24 single defects' formation energies by 2% on average (0.13 eV at most), and 10 vacancies' barriers by 2% (0.08 eV). One of those cells' 9 searches for an interstitial missed its lowest form, by 0.2 eV. Denser k-points moved such energies by under 1% on average, and prefactors by up to threefold. A second search, on another potential, repeated 20 of 20 defects' barriers, and VASP's single points differed on 13 by under 1% on average (0.04 eV at most). A search can still miss a lower form or route. ", "about": "As this defect travels it carries 1 Pt atom with it. A migration barrier is the highest saddle of the lowest route found on which the defect advances without end, over the lowest form that has the same atoms, which needn't lie on that route. How much it carries depends on its number too, so the activation energy adds its formation energy, with atoms taken from or given to the bulk. That is an effective energy at 300 °C, with the chemical potentials that the bulk's single defects set at the exact composition. Rates are from classical harmonic transition-state theory, with the forms in equilibrium with each other, and are poor for barriers under about 0.15 eV. All methods use r²SCAN's vibrations of all the free atoms, in which any mode under 1.0 THz counts as that, but for a saddle's unstable one. Diffusion is that of a walk on the listed hops. A hop with no prefactor of its own takes that of r²SCAN's limiting one, and a form with no vibrations of its own takes the entropy of r²SCAN's lowest. The walk's count of parallel paths can be threefold off. The temperatures stand for a working chip, an accelerated test and the hottest step in making its wiring, at zero pressure. The current's force isn't calculated here. Lengths are in Å, volumes in Å³, charges in e and moments in μB. Bader charges are rough, and are left out where the program found their basins unstable.", "search": {"about": "The potential tried the extra atom's hops, alone and in exchange with a neighbour. The defect could have at most two further misplaced atoms or empty sites, within about 5 Å. It sought no saddle over 7 eV. r²SCAN screened the likely hops by single points, and refined the lowest routes by climbing-image elastic bands.", "on the potential": {"forms": 5, "elastic bands": 94}, "in r²SCAN": {"single points": 8, "relaxations": 2, "elastic bands": 3}}, "effective formation energy of its lowest form, eV": {"r²SCAN": 2.87, "PBEsol": 2.48, "RPBE": 2.56, "spread": "0.39 eV, or 15% of their mean size"}, "supercell": [[0.0, 0.0, -11.9184], [-7.8876, 7.8876, 5.9592], [7.8876, 7.8876, -5.9592]], "perfect crystal, in r²SCAN": {"Si": {"mean Bader charge": 1.6, "mean Bader volume": 7.7}, "Pt": {"mean Bader charge": -0.8, "mean Bader volume": 19.3}}, "forms, with energies over each method's lowest": [{"form": 1, "energy, eV": {"r²SCAN": 0.0, "PBEsol": 0.0, "RPBE": 0.0}, "in r²SCAN": {"parts": [{"part": "Pt interstitial", "neighbours": {"Si": "1 at 2.65, 2 at 2.68, 1 at 2.71, 2 at 3.18", "Pt": "8 at 2.66"}, "Bader charge": -0.4, "Bader volume": 14.6}], "structure": {"elements, in order": "Si32Pt65", "positions": [[-1.9002, 1.8908, -8.9391], [0.0021, 0.0028, -5.7633], [1.8996, 1.8982, -8.939], [3.9455, 3.9454, -11.9201], [5.9963, 5.9952, -14.8983], [-3.9442, 3.9439, -5.9593], [-1.9553, 5.8804, -8.939], [-2.0176, 2.0206, -2.98], [-0.0001, 4.0042, -5.918], [1.9544, 5.8799, -8.9391], [3.8772, 7.8875, -11.8725], [0.0022, 0.0029, -0.1969], [2.0195, 2.0199, -2.98], [3.9455, 3.9454, -5.958], [5.8691, 5.8694, -8.9391], [-5.9977, 5.9883, -2.9799], [-3.8826, 7.8875, -6.0016], [-1.9551, 9.8956, -8.939], [-3.9442, 3.9438, -0.0004], [-2.0073, 5.9321, -2.9798], [-0.0007, 7.8865, -5.9594], [1.9543, 9.896, -8.9391], [-0.0001, 4.0042, -0.0417], [2.0079, 5.9323, -2.9799], [3.8772, 7.8875, -6.0057], [-5.8673, 5.8701, 2.9793], [-3.8827, 7.8874, 0.0419], [-2.0078, 9.8418, -2.9798], [0.0, 11.764, -5.9127], [-0.0008, 7.8865, -0.0002], [2.0084, 9.8417, -2.9798], [-0.0002, 11.7639, -0.0469], [-1.9659, 3.9216, -7.4516], [0.0022, 2.0006, -7.2049], [0.0009, 2.0063, -4.3796], [-5.8815, 7.8888, 1.5803], [1.9667, 3.9237, -7.4497], [-3.9634, 9.8542, -1.4901], [3.9203, 5.8988, -10.4241], [-1.9887, 11.8078, -4.4646], [5.8842, 7.891, -13.14], [0.0026, 13.7713, -7.1778], [-3.9665, 5.9221, -4.4671], [-1.9892, 3.9678, -4.4659], [-1.9552, 7.8874, -7.4709], [-0.0007, 5.91, -7.4483], [-1.9892, 3.9678, -1.4939], [0.0009, 2.0064, -1.5802], [-0.0001, 5.9319, -4.4481], [1.9895, 3.9684, -4.4655], [1.953, 7.8874, -7.4723], [3.9203, 5.8988, -7.4542], [3.9195, 9.8767, -10.4236], [5.8826, 7.8887, -10.3334], [0.0023, 2.0006, -10.6735], [-5.8868, 7.8906, -4.7175], [1.9895, 3.9684, -1.4943], [-3.9192, 9.8771, -7.4537], [3.9668, 5.9235, -4.4669], [-1.9641, 11.8542, 1.4923], [5.8825, 7.8888, -7.5449], [0.0009, 13.7703, -1.5864], [-5.8868, 7.8907, -1.2426], [-3.9665, 5.9221, -1.4927], [-3.9635, 9.8541, -4.4695], [-1.9774, 7.8865, -4.4706], [-1.9641, 11.854, -7.4518], [-0.0007, 9.864, -7.4482], [-3.92, 5.8985, 1.4936], [-1.9659, 3.9215, 1.4919], [-1.9775, 7.8865, -1.4891], [-0.0001, 5.9319, -1.5116], [-0.0001, 9.8401, -4.4464], [1.9767, 7.8865, -4.4706], [1.9651, 11.8517, -7.45], [3.9196, 9.8767, -7.4546], [-0.0008, 5.9099, -10.4298], [1.9667, 3.9237, -10.4285], [1.9766, 7.8865, -1.489], [3.9669, 5.9234, -13.4115], [3.9638, 9.8529, -4.4691], [5.8843, 7.8908, -4.7385], [-5.8814, 7.8889, 4.3782], [-3.92, 5.8985, -7.4533], [-3.9192, 9.8771, 1.4939], [-1.9553, 7.8874, 1.5113], [-1.9887, 11.8078, -1.4951], [-0.0001, 9.8401, -1.5131], [0.0009, 13.7704, -4.3736], [1.989, 11.8072, -4.4643], [-0.0008, 9.864, -10.4297], [1.9529, 7.8874, -10.4059], [1.9889, 11.8072, -1.4954], [3.9637, 9.8531, -13.4088], [0.0027, 13.7715, -10.7009], [1.9651, 11.8517, -10.4281], [-0.0178, -0.0231, 2.9792]]}}}, {"form": 2, "energy, eV": {"r²SCAN": 0.99, "PBEsol": 1.02, "RPBE": 0.8}, "in r²SCAN": {"parts": [{"part": "Pt interstitial", "neighbours": {"Si": "2 at 2.40, 1 at 2.70", "Pt": "1 at 2.60, 1 at 2.63, 1 at 2.68, 1 at 2.73, 1 at 2.80, 1 at 2.83, 1 at 2.88"}}], "dumbbell": "Pt and Pt share Pt's site, 2.73 Å apart along about ⟨111⟩.", "other atoms far off any site, with that distance": [["Pt", 1.54]]}}], "hops, with energies likewise": [{"hop": 1, "from form": 1, "to form": 2, "moves": ["Pt goes 1.39 Å, from Pt's site to off the sites"], "saddle, eV": {"r²SCAN": 0.99, "PBEsol": 1.03, "RPBE": 0.8}, "r²SCAN Vineyard prefactor from form 1, THz": 1.6}, {"hop": 2, "from form": 1, "to form": 1, "moves": ["Pt goes 2.34 Å along about ⟨021⟩, from off the sites to Pt's site", "Pt goes 2.32 Å along about ⟨201⟩, from Pt's site to off the sites"], "saddle, eV": {"r²SCAN": 1.01, "PBEsol": 1.05, "RPBE": 0.81}, "r²SCAN Vineyard prefactor from form 1, THz": 3.5, "note": "To within 0.15 Å, its saddle is also that of hop 3, and they share its rate in the diffusion."}, {"hop": 3, "from form": 2, "to form": 1, "moves": ["Pt goes 1.61 Å along about ⟨021⟩, from off the sites to Pt's site"], "saddle, eV": {"r²SCAN": 1.01, "PBEsol": 1.05, "RPBE": 0.81}, "r²SCAN Vineyard prefactor from form 1, THz": 3.5, "note": "To within 0.15 Å, its saddle is also that of hop 2, and they share its rate in the diffusion."}], "directions": {"in the basal plane": {"the hops in one period of r²SCAN's route, each in some orientation and sense": [2], "limiting hop": {"r²SCAN": 2, "PBEsol": 3, "RPBE": 2}, "migration barrier, eV": {"r²SCAN": 1.01, "PBEsol": 1.05, "RPBE": 0.81, "spread": "0.24 eV, or 25% of their mean size"}, "activation energy, with its formation, eV": {"r²SCAN": 3.88, "PBEsol": 3.53, "RPBE": 3.37, "spread": "0.51 eV, or 14% of their mean size"}, "r²SCAN migration volume": 5.0, "rates": {"r²SCAN unstable mode, i THz": 0.9, "r²SCAN Vineyard prefactor from form 1, in the fixed cell, THz": 3.5, "modes too soft to be harmonic, which count as 1.0 THz, with a slightly unstable one negative": [0.4, 0.4, 0.7], "prefactor with thermal expansion, as used, THz": 30.0, "prefactor in a method with another limiting hop or lowest form, from r²SCAN's vibrations of those, with thermal expansion, as used, THz": {"PBEsol": 30.0}, "log10 of the passages over one such saddle each way, per second, over the number of defects in the lowest form": {"100 °C": {"r²SCAN": -0.2, "PBEsol": -0.7, "RPBE": 2.5, "spread": 3.2}, "300 °C": {"r²SCAN": 4.6, "PBEsol": 4.2, "RPBE": 6.3, "spread": 2.1}, "400 °C": {"r²SCAN": 5.9, "PBEsol": 5.6, "RPBE": 7.4, "spread": 1.8}}}, "log10 of the defect's own diffusion coefficient at 300 °C, in cm²/s": {"r²SCAN": -10.0, "PBEsol": -10.4, "RPBE": -8.3}, "limiting saddle, in r²SCAN": {"moving atoms": [{"element": "Pt", "off the straight line": 0.01, "neighbours": {"Si": "1 at 2.36, 1 at 2.40, 1 at 2.63", "Pt": "1 at 2.59, 1 at 2.61, 1 at 2.66, 1 at 2.75, 1 at 2.83, 2 at 2.89"}, "Bader charge": -0.8, "Bader volume": 17.5}, {"element": "Pt", "off the straight line": 0.01, "neighbours": {"Si": "1 at 2.36, 1 at 2.40, 1 at 2.63", "Pt": "1 at 2.59, 1 at 2.61, 1 at 2.66, 1 at 2.75, 1 at 2.84, 2 at 2.89"}, "Bader charge": -0.8, "Bader volume": 17.5}], "structure": {"elements, in order": "Si32Pt65", "positions": [[-1.9441, 2.0023, -8.856], [-0.0706, 0.0372, -5.9469], [1.9333, 2.0414, -8.9506], [3.9379, 3.9341, -11.9149], [5.8717, 5.9289, -14.8699], [-3.9418, 3.9486, -5.987], [-1.9773, 5.9135, -8.9117], [-2.0599, 1.9798, -2.9316], [-0.0312, 3.9156, -6.0428], [1.9766, 6.0164, -8.9833], [3.8419, 7.8825, -11.874], [0.0035, -0.0288, -0.037], [2.0007, 1.9684, -2.9437], [3.9315, 3.9875, -5.9875], [5.9251, 5.9209, -8.9426], [-5.8723, 5.839, -3.0151], [-3.9498, 7.8921, -5.953], [-1.986, 9.8798, -8.9382], [-3.9122, 3.9229, 0.0433], [-1.9512, 5.8838, -3.0234], [-0.0058, 7.893, -5.9621], [1.9569, 9.8855, -8.9246], [-0.0077, 4.0317, -0.0483], [1.956, 5.8978, -3.014], [3.9607, 7.9033, -5.9258], [-5.9201, 5.9218, 2.973], [-3.8687, 7.8438, 0.0347], [-1.9823, 9.8644, -2.9837], [-0.0052, 11.8416, -5.9556], [-0.0262, 7.9021, -0.0147], [1.9664, 9.8648, -2.9772], [-0.0205, 11.8453, -0.0011], [-1.9732, 3.9445, -7.4496], [1.257, 1.9776, -6.4087], [-0.0713, 1.962, -4.1821], [-5.9195, 7.894, 1.5339], [2.1269, 4.1045, -7.6397], [-3.9357, 9.8548, -1.512], [3.9337, 5.9254, -10.4287], [-1.9808, 11.8399, -4.4696], [5.7547, 7.7313, -13.2154], [0.0054, 13.7954, -7.4269], [-3.9404, 5.9097, -4.4944], [-1.9793, 3.9346, -4.5079], [-1.9778, 7.8954, -7.4391], [0.0062, 5.9203, -7.4585], [-1.9353, 3.907, -1.4898], [0.0001, 1.9716, -1.4901], [0.0002, 5.8931, -4.5273], [1.9651, 3.9234, -4.471], [1.9643, 7.9144, -7.4256], [3.9984, 6.0114, -7.4657], [3.9225, 9.8711, -10.4338], [5.8833, 7.893, -10.3636], [0.0102, 2.0433, -10.7164], [-5.9223, 7.8908, -4.5146], [1.9482, 3.9295, -1.5001], [-3.9421, 9.8614, -7.4323], [3.9361, 5.9232, -4.4698], [-1.9895, 11.849, 1.4899], [5.9296, 7.9109, -7.4396], [-0.0018, 13.8013, -1.5071], [-5.6509, 7.6249, -1.4927], [-3.8164, 5.788, -1.4902], [-3.9639, 9.8641, -4.4564], [-1.9734, 7.8874, -4.4774], [-1.9891, 11.8402, -7.4452], [-0.0172, 9.8738, -7.4394], [-3.9383, 5.912, 1.5141], [-1.963, 3.9507, 1.5278], [-1.967, 7.8798, -1.5138], [-0.0057, 5.9328, -1.5342], [-0.0084, 9.8677, -4.4696], [1.9644, 7.8947, -4.4697], [1.9795, 11.826, -7.4252], [3.9264, 9.8649, -7.4053], [-0.012, 5.9366, -10.4237], [1.9663, 3.9758, -10.4927], [1.9447, 7.8947, -1.5138], [3.8475, 5.8606, -13.392], [3.9661, 9.8589, -4.4123], [5.9359, 7.8941, -4.4705], [-5.9199, 7.8919, 4.4692], [-3.9689, 5.9405, -7.4492], [-3.9415, 9.8643, 1.4757], [-1.9649, 7.8939, 1.5208], [-1.9806, 11.8484, -1.494], [-0.0145, 9.8763, -1.4999], [-0.0048, 13.8228, -4.4823], [1.9719, 11.8325, -4.4617], [-0.0209, 9.88, -10.4289], [1.9323, 7.9266, -10.4285], [1.964, 11.8369, -1.5004], [3.9392, 9.8524, -13.3993], [-0.005, 13.8008, -10.4152], [1.9653, 11.8239, -10.4606], [-0.0081, 0.7108, 3.4262]]}}}, "along c": {"the hops in one period of r²SCAN's route, each in some orientation and sense": [2], "limiting hop": {"r²SCAN": 2, "PBEsol": 3, "RPBE": 2}, "energies and rates": "the same as in the basal plane", "log10 of the defect's own diffusion coefficient at 300 °C, in cm²/s": {"r²SCAN": -9.7, "PBEsol": -10.0, "RPBE": -7.9}}}, "for reference, copper's vacancy, calculated alike": {"migration barrier, eV": {"r²SCAN": 0.81, "PBEsol": 0.82, "RPBE": 0.69}, "activation energy, with its formation, eV": {"r²SCAN": 1.96, "PBEsol": 2.07, "RPBE": 1.68}}, "run_times": ["r²SCAN relaxation of the crystal, and its stresses in each functional, in our DFT code (3 atoms): 110 s on 16 vCPUs (AMD EPYC).", "r²SCAN relaxation in our DFT code (96 atoms): 26 s on 16 vCPUs (AMD EPYC).", "r²SCAN single point, with a search for lower electronic states, in our DFT code (96 atoms): 532 s on 16 vCPUs (AMD EPYC).", "PBEsol single point, with a search for lower electronic states, in our DFT code (96 atoms): 194 s on 16 vCPUs (AMD EPYC).", "RPBE single point, with a search for lower electronic states, in our DFT code (96 atoms): 178 s on 16 vCPUs (AMD EPYC).", "r²SCAN vibrations in our DFT code, 5 runs (96 to 97 atoms): 18 to 1,032 s each on one H200.", "search for forms and paths on a learned potential (97 atoms): 1,106 s on 16 vCPUs (AMD EPYC).", "r²SCAN single points on proposed structures in our DFT code, 2 runs (97 atoms): 141 to 441 s each on 16 vCPUs (AMD EPYC).", "r²SCAN relaxation in our DFT code, 2 runs (97 atoms): 10 to 18 s each on one H200.", "r²SCAN climbing-image elastic band in our DFT code, 3 runs (97 atoms): 36 to 53 s each on one H200.", "r²SCAN single point, with a search for lower electronic states, in our DFT code, 5 runs (97 atoms): 19 to 29 s each on one H200.", "PBEsol single point, with a search for lower electronic states, in our DFT code, 5 runs (97 atoms): 16 to 23 s each on one H200.", "RPBE single point, with a search for lower electronic states, in our DFT code, 5 runs (97 atoms): 13 to 21 s each on one H200."]}